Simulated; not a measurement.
{"series": "Wet etching by HF₂⁻, with 3 further water molecules: SiF₃ bound to SiH₃ through a bridge", "what_changes": "the bridge", "about": "These values are gathered from the members' own records, and the series may have further members that aren't given here. A pair of members is compared in the methods that have both. The methods disagree on it if two put it in opposite orders, each by more than any stated margin, and it's otherwise too close to tell if one is within that margin. Signs are counted likewise. A percentage is null where the mean size is within the margin. Agreement between methods doesn't show that they're right.", "quantities": [{"quantity": "the free-energy barrier at 25 °C, in kJ/mol, as the largest rise from the separate reactants, their complex or an intermediate", "methods_and_checks": ["Each cluster is a free molecule, whose name gives the bond that breaks after a dash, or as atoms 1 and 2 of its SMILES, and one step's rate isn't a film's etch rate. The functionals' values are def2-TZVPD single points by PySCF 2.15.1, in SMD water unless another continuum is named, on B3LYP-D4's structures, which a learned potential proposed, and with B3LYP-D4's vibrations. Any CCSD(T) is Psi4 1.11's DLPNO, with MP2's correction to the basis limit and ωB97M-V's solvation. The separate reactants are the cluster alone, and the etchant with its waters, each at 1 mol/L but for water, which is pure. Every method's barrier is along the path whose top is the lowest found by ωB97M-V, though it may start from a minimum beside that path, and every method's highest free energy is on that same path, which needn't be the lowest by the other methods. These calculations missed their check against measurements. ωB97M-V's barriers are 13 kJ/mol (17%) off on average for molecules in water, and order 49 of 53 clearly different pairs rightly, but its differences are about as far off as the measured ones are large. Against films' etch rates it's 27 kJ/mol (30%) off for Si, Ge and their compounds, and 44 (54%) too low for metals' oxides. It orders only 24 of 35 clear pairs of films rightly, and wrongly makes nitride faster than silica in dilute HF, and Ge slower than Si in H₂O₂."], "members": [{"member": "SiF₃–OSiH₃", "note": "Associative.", "ωB97M-V": 26.1, "PBE0-D3(BJ)": 32.0, "r²SCAN-D4": 26.3, "LC-ωPBE-D3(BJ)": 34.6, "CCSD(T)": 36.5, "ωB97M-V in C-PCM": 29.4}, {"member": "SiF₃–NHSiH₃", "note": "Associative. Its record lists a doubt.", "ωB97M-V": 33.2, "PBE0-D3(BJ)": 33.0, "r²SCAN-D4": 28.5, "LC-ωPBE-D3(BJ)": 37.3, "CCSD(T)": 39.1, "ωB97M-V in C-PCM": 34.3}, {"member": "SiF₃–N(SiH₃)₂", "note": "Associative. Its record lists a doubt.", "ωB97M-V": 35.3, "PBE0-D3(BJ)": 42.1, "r²SCAN-D4": 31.7, "LC-ωPBE-D3(BJ)": 43.2, "CCSD(T)": 43.5, "ωB97M-V in C-PCM": 36.7}, {"member": "SiF₃–CH₂SiH₃", "note": "Associative.", "ωB97M-V": 112.2, "PBE0-D3(BJ)": 116.8, "r²SCAN-D4": 95.0, "LC-ωPBE-D3(BJ)": 121.2, "CCSD(T)": 131.5, "ωB97M-V in C-PCM": 116.2}], "agreement": {"margin": 4.0, "all methods": {"on_each_member's_sign": {"agree": 4, "disagree": 0}, "on_each_pair's_order": {"agree": 4, "disagree": 0, "too_close_to_tell": 2}}, "PBE0-D3(BJ) against ωB97M-V": {"on_each_member's_sign": {"agree": 4, "disagree": 0}, "on_each_pair's_order": {"agree": 4, "disagree": 0, "too_close_to_tell": 2}, "mean_difference": 4.27, "mean_absolute_difference_as_percent_of_the_mean_size": 8.5, "mean_absolute_difference_in_changes_between_members_as_percent_of_their_mean_size": 8.6}, "r²SCAN-D4 against ωB97M-V": {"on_each_member's_sign": {"agree": 4, "disagree": 0}, "on_each_pair's_order": {"agree": 4, "disagree": 0, "too_close_to_tell": 2}, "mean_difference": -6.33, "mean_absolute_difference_as_percent_of_the_mean_size": 12.4, "mean_absolute_difference_in_changes_between_members_as_percent_of_their_mean_size": 20.5}, "LC-ωPBE-D3(BJ) against ωB97M-V": {"on_each_member's_sign": {"agree": 4, "disagree": 0}, "on_each_pair's_order": {"agree": 4, "disagree": 0, "too_close_to_tell": 2}, "mean_difference": 7.38, "mean_absolute_difference_as_percent_of_the_mean_size": 14.3, "mean_absolute_difference_in_changes_between_members_as_percent_of_their_mean_size": 5.9}, "CCSD(T) against ωB97M-V": {"on_each_member's_sign": {"agree": 4, "disagree": 0}, "on_each_pair's_order": {"agree": 4, "disagree": 0, "too_close_to_tell": 2}, "mean_difference": 10.9, "mean_absolute_difference_as_percent_of_the_mean_size": 21.2, "mean_absolute_difference_in_changes_between_members_as_percent_of_their_mean_size": 16.3}, "ωB97M-V in C-PCM against ωB97M-V": {"on_each_member's_sign": {"agree": 4, "disagree": 0}, "on_each_pair's_order": {"agree": 5, "disagree": 0, "too_close_to_tell": 1}, "mean_difference": 2.45, "mean_absolute_difference_as_percent_of_the_mean_size": 4.7, "mean_absolute_difference_in_changes_between_members_as_percent_of_their_mean_size": 4.1}}}, {"quantity": "the path's highest free energy above the separate reactants at 25 °C, in kJ/mol", "methods_and_checks": ["Each cluster is a free molecule, whose name gives the bond that breaks after a dash, or as atoms 1 and 2 of its SMILES, and one step's rate isn't a film's etch rate. The functionals' values are def2-TZVPD single points by PySCF 2.15.1, in SMD water unless another continuum is named, on B3LYP-D4's structures, which a learned potential proposed, and with B3LYP-D4's vibrations. Any CCSD(T) is Psi4 1.11's DLPNO, with MP2's correction to the basis limit and ωB97M-V's solvation. The separate reactants are the cluster alone, and the etchant with its waters, each at 1 mol/L but for water, which is pure. Every method's barrier is along the path whose top is the lowest found by ωB97M-V, though it may start from a minimum beside that path, and every method's highest free energy is on that same path, which needn't be the lowest by the other methods. These calculations missed their check against measurements. ωB97M-V's barriers are 13 kJ/mol (17%) off on average for molecules in water, and order 49 of 53 clearly different pairs rightly, but its differences are about as far off as the measured ones are large. Against films' etch rates it's 27 kJ/mol (30%) off for Si, Ge and their compounds, and 44 (54%) too low for metals' oxides. It orders only 24 of 35 clear pairs of films rightly, and wrongly makes nitride faster than silica in dilute HF, and Ge slower than Si in H₂O₂."], "members": [{"member": "SiF₃–OSiH₃", "ωB97M-V": 26.1, "PBE0-D3(BJ)": 32.0, "r²SCAN-D4": 20.4, "LC-ωPBE-D3(BJ)": 34.6, "CCSD(T)": 36.5, "ωB97M-V in C-PCM": 29.4}, {"member": "SiF₃–NHSiH₃", "ωB97M-V": 33.2, "PBE0-D3(BJ)": 33.0, "r²SCAN-D4": 27.9, "LC-ωPBE-D3(BJ)": 37.3, "CCSD(T)": 39.1, "ωB97M-V in C-PCM": 34.3}, {"member": "SiF₃–N(SiH₃)₂", "ωB97M-V": 35.3, "PBE0-D3(BJ)": 42.1, "r²SCAN-D4": 31.7, "LC-ωPBE-D3(BJ)": 43.2, "CCSD(T)": 43.5, "ωB97M-V in C-PCM": 36.7}, {"member": "SiF₃–CH₂SiH₃", "ωB97M-V": 112.2, "PBE0-D3(BJ)": 116.8, "r²SCAN-D4": 95.0, "LC-ωPBE-D3(BJ)": 121.2, "CCSD(T)": 131.5, "ωB97M-V in C-PCM": 116.2}], "agreement": {"margin": 4.0, "all methods": {"on_each_member's_sign": {"agree": 4, "disagree": 0}, "on_each_pair's_order": {"agree": 4, "disagree": 0, "too_close_to_tell": 2}}, "PBE0-D3(BJ) against ωB97M-V": {"on_each_member's_sign": {"agree": 4, "disagree": 0}, "on_each_pair's_order": {"agree": 4, "disagree": 0, "too_close_to_tell": 2}, "mean_difference": 4.27, "mean_absolute_difference_as_percent_of_the_mean_size": 8.5, "mean_absolute_difference_in_changes_between_members_as_percent_of_their_mean_size": 8.6}, "r²SCAN-D4 against ωB97M-V": {"on_each_member's_sign": {"agree": 4, "disagree": 0}, "on_each_pair's_order": {"agree": 5, "disagree": 0, "too_close_to_tell": 1}, "mean_difference": -7.95, "mean_absolute_difference_as_percent_of_the_mean_size": 15.4, "mean_absolute_difference_in_changes_between_members_as_percent_of_their_mean_size": 15.8}, "LC-ωPBE-D3(BJ) against ωB97M-V": {"on_each_member's_sign": {"agree": 4, "disagree": 0}, "on_each_pair's_order": {"agree": 4, "disagree": 0, "too_close_to_tell": 2}, "mean_difference": 7.38, "mean_absolute_difference_as_percent_of_the_mean_size": 14.3, "mean_absolute_difference_in_changes_between_members_as_percent_of_their_mean_size": 5.9}, "CCSD(T) against ωB97M-V": {"on_each_member's_sign": {"agree": 4, "disagree": 0}, "on_each_pair's_order": {"agree": 4, "disagree": 0, "too_close_to_tell": 2}, "mean_difference": 10.9, "mean_absolute_difference_as_percent_of_the_mean_size": 21.2, "mean_absolute_difference_in_changes_between_members_as_percent_of_their_mean_size": 16.3}, "ωB97M-V in C-PCM against ωB97M-V": {"on_each_member's_sign": {"agree": 4, "disagree": 0}, "on_each_pair's_order": {"agree": 5, "disagree": 0, "too_close_to_tell": 1}, "mean_difference": 2.45, "mean_absolute_difference_as_percent_of_the_mean_size": 4.7, "mean_absolute_difference_in_changes_between_members_as_percent_of_their_mean_size": 4.1}}}]}